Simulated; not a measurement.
{"film": "amorphous Ga–Zn oxide (Ga:Zn = 5:1)", "defect": "one added F", "series": "Added F atoms in amorphous Ga–Zn oxide (Ga:Zn = 5:1), from site to site", "method": "Plane-wave PAW DFT in our DFT code, at the one k-point (¼, ¼, ¼) and at the film's own fixed lattice. r²SCAN found the structures, with the middle of a smooth cutoff at 330 eV in the searches and then at 540 eV. HSE06, DD-PBE0 and HISS are single points at those structures, at 510 eV. DD-PBE0 has 1/ε∞ = 0.309 of exact exchange, by the film's calculated ε∞, and HISS is a double range-separated hybrid. An even number of electrons was relaxed without spin, and then tested for a lower magnetic state in r²SCAN, but not in the hybrids. \"HSE06, relaxed\" is no single point, but has each structure converged again in HSE06. At each charge DFT relaxed starting structures about the site. Where a first round of those gave a form of the wanted sort, with an even number of electrons, a learned potential proposed more. The lowest form of that sort was taken, which needn't be the lowest in the cell. Where hops were searched, it then settled, step by step, into any lower minimum that it reaches with its charge kept, either over less than 0.2 eV or, if that minimum is no hop away, by a way no higher than its lowest hop. The film wasn't annealed about it. Only the ion F⁻ was searched, between the film's atoms or in the place of an O that it pushes out. The first starts lay within about 3.5 Å of the chosen O, and were followed wherever they relaxed to. A hop moves the defect by over 1.5 Å, or changes which anions are bonded to each other. It keeps its charge all the way, and in r²SCAN has a barrier back of at least 0.15 eV. Ways on which the charge leaves for a band weren't aimed at, and don't count. A move of under 2.5 Å counts only if the ion both loses a metal and gains one. Changing places with an O was hardly searched. A hop may only cross the void that it's in, and leaving that can take several times as much, so the lowest doesn't show how mobile it is. A hop's barrier is r²SCAN's highest saddle over the start, with no zero-point energy or correction for images. Where it has several, those within 0.1 eV of that one were tested too, and some lower ones, as where its prefactor is large. Its rate adds the waiting time over any of them that lengthens the wait by a quarter or more in some method. An untested one may still be the slowest. A rate is along that one way, and counts no time in any minimum but the start. A hop's end may fall further. A single hop may be undone, so these aren't the activation energies of diffusion. Climbing-image nudged elastic bands (NEBs) ran towards the likeliest neighbouring minima. A saddle was sought at each hump, and any that converged was relaxed down both sides, until saddles, or NEBs with no hump, joined the two ends, or a few rounds had run. The lowest hops found are given, with each sort of end in turn. Rates are from harmonic transition-state theory with quantum modes and no thermal expansion, times Skodje and Truhlar's tunnelling factor for a parabolic barrier. A prefactor is one saddle's rate divided by exp(−barrier/kT), so it includes the zero-point energy, which the barrier leaves out. Every method's rate has r²SCAN's prefactor, in which any other mode within 15 cm⁻¹ of zero counts as 15. The modes are the whole cell's, at the lower cutoff. Structures and charges are r²SCAN's. A way that was still unjoined after a few rounds of NEBs was dropped, unless those put it under every joined hop, in which case more were run. In, Ga and Zn count as bonded to O, F or N within 2.65, 2.35 and 2.5 Å, and to Cl within 0.35 more. Two anions are bonded within 2.1 Å, or 2.3 with Cl. A metal's count of O leaves out an added O₂. Its bond to O is broken or made if it passes that length by 0.15 Å on both sides.", "film's_making": "The film is modelled by 8 cubic, periodic and stoichiometric cells of 174 atoms, with no surface and no hydrogen of their own. A learned potential cooled each from a melt, at 10 K/ps from 1,900 to 700 K, at no pressure. r²SCAN relaxed the cells to zero pressure, though a cube keeps a shear stress of about 1 GPa, and aged them: it put a vacancy (neutral, and +2) or a proton at each O, or a hydride beside each metal atom, relaxed, undid that and relaxed again, and kept any form that was over 0.04 eV lower with no O–O or metal–metal bond. A wider search can still find lower ones. A sputtered or ALD film isn't made so, and its structure may differ.", "known_errors": "At 14 sites of seven such defects in two compositions, r²SCAN's search was repeated with about twice the starts and paths. Two, of F and Cl in an O's place, found lower starts and hadn't ended. Of the others' 14 lowest barriers, eight stayed within 0.05 eV, and six fell, by 3 to 23%, so a lower hop is often missed. Converged again in cells four times as large, in r²SCAN at the lower cutoff, 13 barriers moved by 0.06 eV (root mean square; 4% of their mean), and one of them by about 20%. Another, which moves 26 atoms, didn't converge there. At the same structures, 94 r²SCAN barriers, none of them O₂'s, differed in VASP by 0.05 eV (root mean square; 4% of their mean), and the oxide ion's by 9%. Against the RPA at the same structures, 131 barriers of F, Cl, N₂ and the oxide ion differed by 8% in r²SCAN, 4% in HSE06, 5% in DD-PBE0 and 14% in HISS (root mean squares, over their mean of 1.3 eV). These defects' prefactors weren't tested, and nor was the harmonic approximation.", "lab_check": "We know of no measured barrier or rate that is surely this defect's, so these values are unchecked.", "cell": {"atoms": "Ga60 Zn12 O102", "side_Å": 12.83, "film's_density_g/cm³": 5.2}, "site": "cell 3, site 145, an O that was chosen at random, apart from its cell's others", "charges": [{"charge": "−1", "start": {"it_is": "a fluoride ion", "its_anions": [{"atom": "F", "its_metals_(and_how_many_O_each_has)": "Ga at 2.08 Å (5 O), Ga at 2.13 Å (5 O)", "Bader_charge_e": -0.81}]}, "search": "21 relaxations at neighbouring places, 22 NEBs and 16 saddles, some of which may be the same", "hops": [{"hop": "F moves to another place", "its_move_Å": 3.85, "its_metals": {"kept": "none", "lost": "Ga2", "gained": "GaZn"}, "saddles_on_the_way": 1, "film's_change": {"furthest_move": "F by 3.85 Å", "move_over_0.5_Å": "1 F and 1 Zn", "bonds_broken": "1 Zn–O"}, "saddle": {"its_unstable_mode_moves_most": "F", "its_anions": [{"atom": "F", "its_metals_(and_how_many_O_each_has)": "Zn at 2.02 Å (4 O), Ga at 2.05 Å (4 O)", "Bader_charge_e": -0.79}], "atoms_within_3.5_Å_of_the_moving_F_xyz": "F 0.00 0.00 0.00; Zn -0.83 -1.24 -1.36; Ga 0.43 1.60 -1.21; O 0.09 0.22 -2.37; O 0.23 2.41 0.48; O -0.68 -0.36 2.56; Ga 1.58 1.82 1.58; O 2.70 0.36 1.21; O -0.19 -2.86 1.03; O -2.51 -1.91 -0.35; O 0.56 -2.63 -1.72; O 2.36 1.91 -1.07; Ga 0.30 -1.93 2.57", "imaginary_wavenumber_cm⁻¹": 68}, "end": {"it_is": "a fluoride ion", "its_anions": [{"atom": "F", "its_metals_(and_how_many_O_each_has)": "Ga at 2.00 Å (4 O), Zn at 2.04 Å (3 O)", "Bader_charge_e": -0.79}]}, "end_over_the_start_eV": {"r²SCAN": 0.81, "HSE06": 0.79, "DD-PBE0": 0.79, "HISS": 0.76, "HSE06, relaxed": 0.79}, "barrier_eV": {"r²SCAN": 1.09, "HSE06": 1.07, "DD-PBE0": 1.08, "HISS": 1.09, "HSE06, relaxed": 1.08}, "barrier's_range_across_methods": {"eV": 0.02, "percent_of_their_mean": 2}, "zero-point_change_eV": 0.01, "rates": {"100 °C": {"prefactor_THz": 1.2, "log10_of_the_rate_per_second": {"r²SCAN": -2.7, "HSE06": -2.4, "DD-PBE0": -2.5, "HISS": -2.6, "HSE06, relaxed": -2.5}, "range_in_decades": 0.3}, "250 °C": {"prefactor_THz": 1.2, "log10_of_the_rate_per_second": {"r²SCAN": 1.5, "HSE06": 1.7, "DD-PBE0": 1.7, "HISS": 1.6, "HSE06, relaxed": 1.7}, "range_in_decades": 0.2}, "400 °C": {"prefactor_THz": 1.2, "log10_of_the_rate_per_second": {"r²SCAN": 3.9, "HSE06": 4.1, "DD-PBE0": 4.0, "HISS": 4.0, "HSE06, relaxed": 4.0}, "range_in_decades": 0.2}}}, {"hop": "F moves to another place", "its_move_Å": 2.06, "its_metals": {"kept": "none", "lost": "Ga2", "gained": "GaZn"}, "saddles_on_the_way": 2, "film's_change": {"furthest_move": "F by 2.06 Å", "move_over_0.5_Å": "1 F, 2 O and 1 Ga", "bonds_broken": "1 Ga–O and 1 Zn–O", "bonds_made": "3 Ga–O and 1 Zn–O"}, "saddle": {"its_unstable_mode_moves_most": "F", "its_anions": [{"atom": "F", "its_metals_(and_how_many_O_each_has)": "Zn at 2.15 Å (3 O), Zn at 2.16 Å (4 O), Ga at 2.23 Å (5 O)", "Bader_charge_e": -0.81}], "atoms_within_3.5_Å_of_the_moving_F_xyz": "F 0.00 0.00 0.00; Zn 0.81 -1.85 0.74; Zn 0.62 1.58 -1.33; Ga -2.13 0.66 0.17; Ga -0.96 -1.15 -1.84; O -2.16 -1.31 0.15; O -1.16 2.35 -0.28; O 0.12 -2.50 -1.00; O 2.49 -0.90 0.51; O -2.01 0.49 -1.78; O 1.94 2.14 0.05; O 2.07 0.22 -2.11; Ga 2.69 0.82 1.10; Ga -1.96 -1.52 2.08; O -2.67 0.44 1.95; O -0.40 -2.72 1.98; O -0.35 2.45 2.39", "imaginary_wavenumber_cm⁻¹": 100}, "end": {"it_is": "a fluoride ion", "its_anions": [{"atom": "F", "its_metals_(and_how_many_O_each_has)": "Ga at 1.92 Å (5 O), Zn at 1.97 Å (3 O)", "Bader_charge_e": -0.79}]}, "end_over_the_start_eV": {"r²SCAN": 1.02, "HSE06": 1.07, "DD-PBE0": 1.1, "HISS": 1.19, "HSE06, relaxed": 1.07}, "barrier_eV": {"r²SCAN": 1.44, "HSE06": 1.52, "DD-PBE0": 1.59, "HISS": 1.74, "HSE06, relaxed": 1.52}, "barrier's_range_across_methods": {"eV": 0.29, "percent_of_their_mean": 19}, "zero-point_change_eV": -0.07, "rates": {"100 °C": {"prefactor_THz": 45.0, "log10_of_the_rate_per_second": {"r²SCAN": -5.8, "HSE06": -6.9, "DD-PBE0": -7.8, "HISS": -9.8, "HSE06, relaxed": -6.9}, "range_in_decades": 4.0}, "250 °C": {"prefactor_THz": 33.0, "log10_of_the_rate_per_second": {"r²SCAN": -0.4, "HSE06": -1.2, "DD-PBE0": -1.8, "HISS": -3.2, "HSE06, relaxed": -1.2}, "range_in_decades": 2.8}, "400 °C": {"prefactor_THz": 29.0, "log10_of_the_rate_per_second": {"r²SCAN": 2.7, "HSE06": 2.0, "DD-PBE0": 1.6, "HISS": 0.5, "HSE06, relaxed": 2.1}, "range_in_decades": 2.2}}}], "barriers_of_the_other_hops_that_were_found,_in_r²SCAN_at_the_lower_cutoff_eV": [1.89, 2.12, 2.18, 2.32, 2.42]}], "note_on_the_runs": "A run of rough relaxations has up to four, with the time of all and the steps of the longest.", "run_times": ["rough r²SCAN relaxations of a search, in our DFT code, 6 runs (175 atoms): 274 to 1,828 s each on 4 vCPUs (AMD EPYC, Intel Xeon).", "rough r²SCAN bands, with their saddles and descents, in our DFT code, 22 runs (175 atoms): 300 to 4,123 s each on 4 vCPUs (AMD EPYC, Intel Xeon).", "r²SCAN saddle search and single point, in our DFT code, 2 runs (175 atoms): 208 to 611 s each on 8 vCPUs (AMD EPYC, Intel Xeon).", "single points in HSE06, DD-PBE0, HISS, with the search for lower states, in our DFT code, 4 runs (175 atoms): 39 to 52 s each on one H100.", "HSE06 saddle search and single point, in our DFT code, 2 runs (175 atoms): 25 to 28 s each on one H100.", "r²SCAN relaxation and single point, in our DFT code, 2 runs (175 atoms): 274 to 479 s each on 8 vCPUs (Intel Xeon).", "HSE06 relaxation and single point, in our DFT code, 2 runs (175 atoms): 20 to 21 s each on one H100.", "the whole cell's rough r²SCAN force constants, by finite differences, in our DFT code, 3 runs (175 atoms): 225 to 258 s each on one H100."]}